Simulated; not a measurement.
{"property": "nucleation of a metal on a surface: a small cluster, flat against heaped", "metal": "Al", "atoms": 5, "substrate": "bare C54-TiSi₂(001)", "series": ["Al clusters on bare C54-TiSi₂(001), by the number of atoms", "Clusters of 5 atoms on bare C54-TiSi₂(001), by the metal", "Clusters of 5 Al atoms, by the substrate"], "slab": "The slab was cut from the bulk crystal, with 4 atomic layers. The lowest 2 are held at the bulk's places. Its cell has 96 atoms. This four-layer slab takes a slight (2×1) distortion, which is calculated and not a measured one. This clean face is only metastable. ", "method": "Plane-wave PAW DFT, with a dipole correction, a 3×3 k-mesh and 0.15 eV of Gaussian smearing, from which the energies are extrapolated to none. r²SCAN+rVV10 (cutoff 450 eV) chose the structures. RPBE (420 eV) and PBEsol (420 eV) relaxed those again wherever they give a value, with no wider search. All are on r²SCAN+rVV10's lattice. In the DFT code each final energy had a search for lower electronic states with collinear spins, which doesn't try every magnetic order. There is no spin–orbit, zero-point or thermal term, and no vibrations were calculated. The free atom is in each method's lowest state, which needn't be the real atom's.", "search": "The learned potentials PET-MAD-S v1.6.0 and PET-OMat-S v1.0.0 (with D3) and a third one relaxed 530 random, grown and altered starts, and any that split or came within 4.3 Å of its periodic image was dropped. r²SCAN+rVV10 at 450 eV on a 2×2 k-mesh shifted off Γ began to relax 22 of their low structures, and went on with 6, of which 4 had the full settings. A potential also chose some of the relaxations' steps, but every structure here ends on DFT's own forces (at most 0.06 eV/Å, or 0.08 in the other relaxed methods).", "definitions": "A cluster is heaped if an atom sits on top of others, or stands over 1.2 Å above one and clearly further from the slab, so an upright one counts. Any other is called flat, and can be tilted, puckered or even three-dimensional. Either may be a saddle. One under which a bond of the slab has parted counts apart, as reacted. Reactions, alloying and defects weren't searched for. But for their difference, the energies are of the lower of flat and heaped, and a positive binding is a gain.", "known_errors": "This method missed our own marks against measurements. In r²SCAN+rVV10, dimers' binding on metals had a median error of 47% (0.09 eV; always guessing the measured median gives 34%), too strong in 6 of 14, with the right sign in 10 of 11 changes over 0.1 eV. Lone atoms' binding, nearly all on metals, had a median error of 26% (0.53 eV; always guessing the measured median gives 15%), too strong in 21 of 26, with the right sign in 48 of 62 changes over 0.1 eV. Whether the flat cluster of six is the lower gave the observed wetting in 50 of 59 pairs, and wrongly said 'wets' in 9 and 'does not wet' in 0, while guessing that metals alone are wetted gets 50. No nitride, silica or passivated face was among these. A search of twice the effort from another seed, on 25 random pairs of this sort, ended over 0.1 eV lower for 8 of 129 structures and as much higher for 1 (by at most 1.2 eV, or 11% of that one's binding against free atoms). It found 6 forms that the first hadn't, and missed 3. With a denser mesh (and a metal one layer thicker) or a wider sheet, the binding per atom of 12 clusters of four against free atoms moved by at most 0.09 eV (2%). Heaped less flat moved by at most 0.11 eV (10% of its mean size), but for one case whose new search missed the lowest heap, by 2.0 eV.", "doubts": ["Some of these results are doubtful; see the notes after them."], "energies_eV": {"heaped less flat, for the whole cluster (positive if flat is lower)": {"r²SCAN+rVV10": 1.37, "RPBE": 1.05, "PBEsol": 1.33}, "binding per atom, against lone adatoms": {"r²SCAN+rVV10": 0.42, "RPBE": 0.41, "PBEsol": 0.45}, "binding of the last atom, against a lone adatom": {"r²SCAN+rVV10": 0.45, "RPBE": 0.47, "PBEsol": 0.48}, "energy per atom over the bulk metal": {"r²SCAN+rVV10": -0.05, "RPBE": 0.0, "PBEsol": -0.03}, "binding per atom, against free atoms": {"r²SCAN+rVV10": 3.79, "RPBE": 3.16, "PBEsol": 3.84}, "binding against two clusters, of 3 and 2 atoms": {"r²SCAN+rVV10": 0.26, "RPBE": 0.26, "PBEsol": 0.31}}, "agreement_on_the_sign": {"heaped less flat, for the whole cluster (positive if flat is lower)": "all 3 methods agree", "binding per atom, against lone adatoms": "all 3 methods agree"}, "reacted_over_the_lowest_intact_in_r²SCAN+rVV10_eV": 1.43, "structures_in_r²SCAN+rVV10": {"surface_cell_ang": [[12.55, 0.0], [-1.76, 12.49]], "flat": {"shape": "planar", "raised_atoms": 0, "distances_between_neighbours_ang": [2.54, 2.58, 2.58, 2.61, 2.65], "each_atom's_nearest_in_the_slab_ang": ["Si 2.41, Si 2.59", "Si 2.55, Si 2.65", "Si 2.46, Si 2.52, Ti 2.81", "Si 2.48, Si 2.56", "Si 2.48, Si 2.52, Ti 2.83"], "heights_over_the_clean_slab's_highest_atom_but_H_ang": [1.96, 2.05, 1.9, 1.96, 2.0], "largest_move_of_a_slab_atom_but_H_ang": 0.35, "atoms'_Hirshfeld_moments_muB": [0.0, 0.0, 0.0, 0.0, 0.0], "moment_of_the_cell_muB": 0.0, "work_function_eV": 4.18, "binding_within_the_cluster_lifted_off_and_frozen_eV": 7.46, "binding_of_that_frozen_cluster_to_the_slab_eV": 11.47, "distance_to_its_periodic_image_ang": 7.8, "atoms_from_its_middle_ang": ["Al 2.19 -0.69 -0.01", "Al 0.34 1.11 0.07", "Al 0.41 3.65 -0.07", "Al -0.31 -1.45 -0.01", "Al -2.61 -2.62 0.02"], "nearest_slab_atoms_ang": ["Si 3.44 -0.70 -2.08", "Si 1.88 4.36 -1.91", "Si -3.90 -1.84 -1.94", "Si -1.15 -2.63 -2.03", "Si -0.47 2.32 -2.02", "Si 0.69 -0.35 -2.10", "Ti -1.18 4.90 -2.03", "Ti -3.00 -4.54 -2.02", "Ti 2.40 1.72 -1.93", "Ti 1.61 -2.88 -1.98", "Ti -2.01 0.12 -1.97"]}, "heaped": {"shape": "three-dimensional", "raised_atoms": 1, "distances_between_neighbours_ang": [2.54, 2.61, 2.67, 2.68, 2.69, 2.69, 2.8], "each_atom's_nearest_in_the_slab_ang": ["Si 2.40, Si 2.58", "Si 2.40, Si 2.61", "Si 2.59, Si 2.63", "Si 2.45, Si 2.53, Ti 2.79", "Si 4.35"], "heights_over_the_clean_slab's_highest_atom_but_H_ang": [1.94, 1.97, 2.17, 1.94, 4.24], "largest_move_of_a_slab_atom_but_H_ang": 0.31, "atoms'_Hirshfeld_moments_muB": [0.0, 0.0, 0.0, 0.0, 0.0], "moment_of_the_cell_muB": 0.0, "work_function_eV": 4.31, "binding_within_the_cluster_lifted_off_and_frozen_eV": 8.01, "binding_of_that_frozen_cluster_to_the_slab_eV": 9.55, "distance_to_its_periodic_image_ang": 7.8, "atoms_from_its_middle_ang": ["Al 1.07 1.81 -0.51", "Al -1.53 1.10 -0.48", "Al 0.31 -0.74 -0.28", "Al 0.25 -3.27 -0.51", "Al -0.10 1.10 1.79"], "nearest_slab_atoms_ang": ["Si 2.02 2.76 -2.50", "Si -2.85 1.21 -2.49", "Si -1.10 -3.94 -2.45", "Si 1.17 -1.91 -2.43", "Si 0.01 0.60 -2.53", "Ti 1.74 -4.55 -2.50", "Ti -0.80 3.20 -2.48", "Ti -1.81 -1.39 -2.44", "Ti 2.79 0.14 -2.51"]}, "reacted": {"shape": "three-dimensional", "distances_between_neighbours_ang": [2.58, 2.63, 2.67, 2.69, 2.69, 2.7, 2.81], "each_atom's_nearest_in_the_slab_ang": ["Si 2.60, Si 2.64", "Si 2.41, Si 2.60", "Si 2.41, Si 2.58", "Si 2.46, Si 2.50, Ti 2.81", "Si 4.34"], "heights_over_the_clean_slab's_highest_atom_but_H_ang": [2.16, 1.99, 1.93, 1.9, 4.24], "slab_bonds_parted": {"Si–Si": 1}, "largest_move_of_a_slab_atom_but_H_ang": 0.33, "atoms'_Hirshfeld_moments_muB": [0.0, 0.0, 0.0, 0.0, 0.0], "moment_of_the_cell_muB": 0.0, "work_function_eV": 4.32, "distance_to_its_periodic_image_ang": 7.7, "atoms_from_its_middle_ang": ["Al -0.35 0.73 -0.29", "Al 1.56 -1.07 -0.45", "Al -1.01 -1.87 -0.52", "Al -0.26 3.30 -0.54", "Al 0.07 -1.10 1.80"], "nearest_slab_atoms_ang": ["Si 2.78 -1.07 -2.53", "Si -2.04 -2.92 -2.43", "Si 1.19 4.04 -2.38", "Si -1.11 1.94 -2.46", "Si 0.04 -0.63 -2.52", "Ti -1.85 4.55 -2.50", "Ti 0.89 -3.22 -2.46", "Ti 1.74 1.41 -2.43", "Ti -2.68 -0.20 -2.49"]}}, "lone_adatom": {"binding_against_the_free_atom_eV": {"r²SCAN+rVV10": 3.36, "RPBE": 2.75, "PBEsol": 3.39}, "in_r²SCAN+rVV10": {"each_atom's_nearest_in_the_slab_ang": ["Si 2.41, Si 2.43"], "heights_over_the_clean_slab's_highest_atom_but_H_ang": [1.88], "largest_move_of_a_slab_atom_but_H_ang": 0.22, "bader_charge_e": 0.65, "atoms'_Hirshfeld_moments_muB": [0.0], "moment_of_the_cell_muB": 0.0, "work_function_eV": 4.09}}, "free_atom's_unpaired_electrons": {"r²SCAN+rVV10": 1.0, "RPBE": 1.0, "PBEsol": 1.0}, "bulk_metal_cohesive_energy_eV": {"r²SCAN+rVV10": 3.74, "RPBE": 3.16, "PBEsol": 3.81}, "clean_slab_in_r²SCAN+rVV10": {"work_function_eV": 3.84}, "other_runs": "Those of the lone adatom, the clean slab and the other references are in this pair's record of two atoms, and each smaller cluster's in its own.", "notes_on_the_results": {"doubts": ["With 1 Al a reacted structure lies lower in r²SCAN+rVV10, so the intact ones that the energies use are only metastable."]}, "run_times": ["relaxations with a learned potential, and not DFT, 5 runs (101 atoms): 1 to 19 s each on one shared H100.", "search for a cluster's structures on the learned potential PET-MAD-S v1.6.0 (101 atoms): 594 s on 8 vCPUs (AMD EPYC).", "search for a cluster's structures on the learned potential PET-OMat-S v1.0.0 (101 atoms): 796 s on 8 vCPUs (AMD EPYC).", "r²SCAN+rVV10 points of a first look at a cluster, in the DFT code, 7 runs (101 atoms): 10 to 13 s each on one H100.", "r²SCAN+rVV10 points of a first look at a cluster (first steps chosen on PET-MAD-S v1.6.0, corrected to them), in the DFT code, 6 runs (101 atoms): 18 to 29 s each on one H100.", "r²SCAN+rVV10 points of a first look at a cluster (first steps chosen on PET-OMat-S v1.0.0, corrected to them), in the DFT code, 9 runs (101 atoms): 16 to 31 s each on one H100.", "r²SCAN+rVV10 points that relax a cluster (first steps chosen on PET-MAD-S v1.6.0, corrected to them), in the DFT code, 3 runs (101 atoms): 16 to 26 s each on one H100.", "r²SCAN+rVV10 points that relax a cluster (first steps chosen on PET-OMat-S v1.0.0, corrected to them), in the DFT code, 2 runs (101 atoms): 14 to 19 s each on one H100.", "r²SCAN+rVV10 points that relax a cluster, in the DFT code (101 atoms): 16 s on one H100.", "r²SCAN+rVV10 points that relax a cluster, with the search for lower states (first steps chosen on PET-MAD-S v1.6.0, corrected to them), in the DFT code (101 atoms): 54 s on one H100.", "r²SCAN+rVV10 points that relax a cluster, with the search for lower states (first steps chosen on PET-OMat-S v1.0.0, corrected to them), in the DFT code, 2 runs (101 atoms): 65 to 66 s each on one H100.", "r²SCAN+rVV10 points that relax a cluster, with the search for lower states, in the DFT code (101 atoms): 48 s on one H100.", "RPBE points that relax a cluster, with the search for lower states (first steps chosen on PET-MAD-S v1.6.0, corrected to them), in the DFT code (101 atoms): 34 s on one H100.", "PBEsol points that relax a cluster, with the search for lower states (first steps chosen on PET-MAD-S v1.6.0, corrected to them), in the DFT code (101 atoms): 50 s on one H100.", "r²SCAN+rVV10 single points of a cluster lifted off its slab, with the search for lower states, in the DFT code, 2 runs (5 atoms): 12 to 19 s each on one H100.", "RPBE points that relax a cluster, with the search for lower states (first steps chosen on PET-OMat-S v1.0.0, corrected to them), in the DFT code (101 atoms): 35 s on one H100.", "PBEsol points that relax a cluster, with the search for lower states (first steps chosen on PET-OMat-S v1.0.0, corrected to them), in the DFT code (101 atoms): 32 s on one H100."]}